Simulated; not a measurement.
{"formula": "Ba8PtSi2O14", "space_group": "C2/m", "property": "spontaneous polarisation and its reversal", "method": {"name": "the symmetry of the structure as r²SCAN relaxed it, within 0.03 Å", "program": "dft", "known_error": "A shallow polar well can be lost in this method, as that of SbSI, a real ferroelectric, was in our tests."}, "notes": ["The values leave out spin–orbit coupling.", "The remaining notes are on the crystal's structure and ground state.", "In our tests on compounds of Rh, Ir, Pd, Pt or Au with oxygen or a halogen, the gap in r²SCAN was typically 30 to 50% narrower than HSE06's, which may itself be too wide."], "structure": {"cell": {"a": 20.067, "b": 5.995, "c": 7.517, "beta": 111.21}, "sites": [["Ba", "4i", 0.0942, 0, 0.4643], ["Ba", "4i", 0.1685, 0, 0.991], ["Ba", "4i", 0.3166, 0, 0.7008], ["Ba", "4i", 0.4775, 0, 0.1988], ["Pt", "2a", 0, 0, 0], ["Si", "4i", 0.3301, 0, 0.2913], ["O", "4i", 0.036, 0, 0.7694], ["O", "4i", 0.3296, 0, 0.0738], ["O", "4i", 0.4108, 0, 0.4535], ["O", "8j", 0.0782, 0.2284, 0.1362], ["O", "8j", 0.2114, 0.2764, 0.6779]], "relaxed_in": "r²SCAN", "starting_structure": "a guess, made by putting other elements into another crystal's structure, and relaxing or resizing it with learned potentials"}, "values": {"spontaneous_polarisation_μC_per_cm2": 0}, "ground_state": {"method": "r²SCAN", "program": "dft", "energy_above_hull_meV_per_atom": 0, "magnetic_order": "none"}, "notes_on_the_results": {"notes": ["The polar starting structure relaxes into one that isn't polar, and so has nothing to reverse.", "The remaining notes are on the crystal's structure and ground state.", "The crystal's relaxation began in space group C2 with 25 atoms in the primitive cell, and ended within 0.03 Å of the higher symmetry of space group C2/m."]}}